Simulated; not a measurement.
{"material": "P4/nmm BaZrN₂(001) on I4/mmm Bi₂O₂Te(103)", "family": "junctions of semiconductors and insulators", "design": {"substrate": "Bi2O2Te", "film": "BaZrN2", "fit": 1}, "method": "One abrupt interface between two stoichiometric slabs in vacuum, at 0 K, with the film strained to the substrate. Indices are on the axes of each space group's standard setting. Each crystal was relaxed beforehand in r²SCAN+rVV10 in VASP. The learned potential PET-MAD ranked its faces and endings, and with D3 chose the arrangement, and but for magnetic metals and some other magnets set the film's thinning and inner displacements and each slab's far face, which DFT holds as they are. r²SCAN+rVV10 in our DFT code (PAW, 480 eV, dipole correction) relaxed up to 6 Å on each side of the interface, and the same atoms of each slab alone, for up to three pairs of endings. The values are those of the pair with the highest work of separation less the cost of its two cuts, which is the potential's less what the bare slabs gain in DFT. Band edges are those of the unstrained bulk crystals in HSE06, plus any spin–orbit shift, lined up by the atoms' potentials in each slab's middle, and followed to the interface along any field there. The spin–orbit shifts of Bi₂O₂Te are HSE06's own, on that build. They're how far the whole zone's edges move, against the mean potential, when the coupling is turned on. The spin–orbit shifts of BaZrN₂ are from r²SCAN in VASP.", "check_against_measurements": {"summary": "The valence offsets were compared with published measurements on 103 pairs, whatever face was measured, and the conduction offsets on 40, many of them derived from measured gaps. They were 0.91 and 0.93 eV off (root mean square). Half of the valence offsets were within 0.38 eV, but 19 missed by over 1 eV, and the worst by 3.9 eV. Sorted afterwards, those with a face that is said to be made neutral by a partly filled plane, or with a warning of a field, did no better than predicting no change, and those with a gap of over 6 eV were about 1.2 eV off. The work and the dipole are unchecked. About a fifth of the library was added after this comparison: most of its magnets, ordered alloys and semimetals, every crystal of over 24 atoms, and those with Pr, Nd or a noble gas.", "properties": {"valence offset": {"bar": "missed, with a mean error in a change of 0.92 eV, against a bar of 0.35 and 1.76 for predicting no change", "least_change_taken_as_resolved": "0.95 eV"}, "conduction offset": {"bar": "missed, with a mean error in a change of 0.70 eV, against a bar of 0.35 and 1.42 for predicting no change", "least_change_taken_as_resolved": "0.95 eV"}}}, "known_limit": "Our DFT code often warns that a k-mesh, which is shifted off Γ, lacks the crystal's symmetry. For 107 bulk crystals with that warning, the HSE06 gaps were within 0.1 eV of VASP's. Its effect on the slabs is untested.", "warnings": ["Nothing tests how far the two crystals would react in time, or whether this interface could be grown. Other faces, endings or oxygen contents can give very different values."], "caution": "Some of these results are doubtful; see the notes after them.", "substrate": {"formula": "Bi2O2Te", "space_group": "I4/mmm", "lattice_lengths_A": [3.98, 3.98, 12.696], "face": "(103)", "cells_in_the_ending": 1, "outer_planes_before_relaxing": "O, Bi₂Te at 0.7 Å, O at 1.4 Å, O at 2.9 Å", "on_the_relaxed_bare_face": "each element's outermost atom lies at a depth of 0.0 Å for O, 0.6 Å for Bi and 0.7 Å for Te", "hse06_gap_eV": 0.1, "r2scan_rvv10_gap_without_spin_orbit_coupling_eV": 0.18, "spin_orbit_coupling_included": true, "bare_ionisation_energy_eV": 4.72, "bare_electron_affinity_eV": 4.62}, "film": {"formula": "BaZrN2", "space_group": "P4/nmm", "lattice_lengths_A": [4.163, 4.163, 8.362], "face": "(001)", "cells_in_the_ending": 1, "outer_planes_before_relaxing": "BaN, Zr at 2.2 Å, N₂ at 2.9 Å", "on_the_relaxed_bare_face": "each element's outermost atom lies at a depth of 0.0 Å for Ba, 0.3 Å for N and 2.2 Å for Zr", "note": "The lattice lengths are the unstrained crystal's, and the bare levels the strained film's.", "hse06_gap_eV": 1.98, "r2scan_rvv10_gap_without_spin_orbit_coupling_eV": 1.43, "spin_orbit_coupling_included": true, "bare_ionisation_energy_eV": 2.79, "bare_electron_affinity_eV": 0.81}, "fit": "4 cells of BaZrN₂(001) on 2 of Bi₂O₂Te(103), with [100] along [010], in 69.4 Å² and 176 atoms; the film is strained by +4.7% and −4.4% in the plane and +0.2% along its normal", "values": {"valence_offset_eV": -0.11, "conduction_offset_eV": 1.78, "work_of_separation_J_per_m2": 0.96, "shortest_distance_across_A": 2.22, "interface_dipole_eV": -2.04, "alignment": "between types I and II, as the two valence edges are nearly level"}, "standard_errors": {}, "definitions": {"valence_offset_eV": "The film's valence edge less the substrate's.", "conduction_offset_eV": "The film's conduction edge less the substrate's.", "work_of_separation_J_per_m2": "The energy to part the interface into two relaxed slabs, with the film still strained.", "shortest_distance_across_A": "The shortest distance between an atom of the substrate and one of the film.", "interface_dipole_eV": "How far joining raises the film's levels against the substrate's, from where a common vacuum level puts them."}, "search": ["the learned potential PET-MAD, with D3's dispersion, relaxed 32 placings, and has a work of separation of 0.98 J/m² for this one", "Bi₂O₂Te ends, before relaxing and in one cell of its face, in O, Bi₂Te at 0.7 Å, O at 1.4 Å, O at 2.9 Å", "BaZrN₂ ends, before relaxing and in one cell of its face, in BaN, Zr at 2.2 Å, N₂ at 2.9 Å"], "other_endings": [], "bonding": "shortest distance across 2.22 Å (N–Bi, the film's atom first); contacts within 1.17 times their covalent radii and 0.7 Å of both atoms' shortest: N–Bi 1.4 per nm² at 2.22 Å, Ba–O 4.3 per nm² at 2.59–3.11 Å, Ba–Te 4.3 per nm² at 3.31–3.82 Å, Ba–Bi 1.4 per nm² at 3.80 Å", "structure": {"cell_A": [[3.98, 0.0, 0.0], [0.0, 17.428, 0.0], [0.0, 0.0, 60.48]], "symbols": "O Bi Te Bi O O Bi Te Bi O O Bi Te Bi O O Bi Te Bi O O Bi Te Bi O O Bi Te Bi O O Bi Te Bi O O Bi Te Bi O O Bi Te Bi O O Bi Te Bi O O Bi Te Bi O O Bi Te Bi O O Bi Te Bi O O Bi Te Bi O O Bi Te Bi O O Bi Te Bi O Ba N Zr N N Zr N Ba Ba N Zr N N Zr N Ba Ba N Zr N N Zr N Ba Ba N Zr N N Zr N Ba Ba N Zr N N Zr N Ba Ba N Zr N N Zr N Ba Ba N Zr N N Zr N Ba Ba N Zr N N Zr N Ba Ba N Zr N N Zr N Ba Ba N Zr N N Zr N Ba Ba N Zr N N Zr N Ba Ba N Zr N N Zr N Ba", "substrate_atoms": 80, "positions_from_the_learned_potential_A": [[1.98, 6.61, 6.79], [1.98, 4.42, 7.31], [3.97, 1.73, 7.41], [3.95, 7.45, 7.56], [3.97, 5.28, 8.09], [1.99, 4.04, 9.51], [1.99, 1.73, 9.95], [2.0, 7.67, 10.19], [3.98, 4.84, 10.45], [0.0, 2.67, 10.95], [1.99, 1.24, 12.37], [3.98, 7.7, 12.98], [1.99, 4.92, 13.1], [0.0, 2.14, 13.22], [1.99, 8.59, 13.82], [0.0, 7.23, 15.27], [3.98, 4.97, 15.88], [1.99, 2.19, 16.0], [1.99, 8.12, 16.12], [1.99, 5.87, 16.72], [0.0, 4.5, 18.17], [3.98, 2.24, 18.78], [0.0, 8.18, 18.9], [1.99, 5.4, 19.01], [1.99, 3.14, 19.62], [0.0, 1.78, 21.07], [1.99, 8.23, 21.68], [0.0, 5.45, 21.8], [1.99, 2.67, 21.91], [1.99, 0.41, 22.52], [1.96, 7.75, 23.99], [1.95, 5.49, 24.46], [0.02, 2.74, 24.78], [3.96, 8.61, 24.82], [3.94, 6.37, 25.39], [1.92, 5.05, 26.81], [1.72, 2.84, 27.36], [0.09, 17.34, 27.52], [3.94, 5.94, 27.58], [3.92, 3.75, 28.27], [3.97, 15.32, 6.79], [3.97, 13.13, 7.31], [1.98, 10.44, 7.41], [1.96, 16.16, 7.56], [1.98, 14.0, 8.09], [3.98, 12.75, 9.51], [0.0, 10.45, 9.95], [0.01, 16.38, 10.19], [1.99, 13.55, 10.45], [1.99, 11.38, 10.95], [0.0, 9.96, 12.37], [1.99, 16.41, 12.98], [0.0, 13.63, 13.1], [1.99, 10.85, 13.22], [0.0, 17.31, 13.82], [1.99, 15.94, 15.27], [1.99, 13.69, 15.88], [0.0, 10.91, 16.0], [0.0, 16.84, 16.12], [0.0, 14.58, 16.72], [1.99, 13.22, 18.17], [1.99, 10.96, 18.78], [1.99, 16.89, 18.9], [0.0, 14.11, 19.01], [0.0, 11.85, 19.62], [1.99, 10.49, 21.07], [3.98, 16.95, 21.68], [1.99, 14.17, 21.8], [0.0, 11.39, 21.91], [0.0, 9.13, 22.52], [0.03, 16.46, 23.98], [0.03, 14.24, 24.49], [1.98, 11.44, 24.78], [2.02, 17.33, 24.84], [2.03, 15.08, 25.39], [0.06, 13.76, 26.83], [0.39, 11.53, 27.33], [1.88, 8.63, 27.63], [1.99, 14.66, 27.63], [2.02, 12.49, 28.36], [1.46, 10.48, 53.69], [3.44, 12.66, 53.36], [3.45, 12.66, 51.39], [1.46, 12.66, 50.46], [3.45, 10.48, 50.85], [1.46, 10.48, 49.93], [1.45, 10.48, 47.95], [3.44, 12.66, 47.76], [1.45, 10.48, 45.21], [3.44, 12.66, 45.02], [3.44, 12.66, 43.03], [1.46, 12.66, 42.13], [3.44, 10.48, 42.46], [1.45, 10.48, 41.56], [1.45, 10.48, 39.57], [3.44, 12.66, 39.38], [1.45, 10.48, 36.83], [3.44, 12.66, 36.64], [3.45, 12.67, 34.64], [1.46, 12.66, 33.76], [3.44, 10.48, 34.16], [1.44, 10.47, 33.22], [1.37, 10.49, 31.29], [3.21, 12.55, 30.8], [1.46, 6.12, 53.69], [3.44, 8.3, 53.36], [3.45, 8.3, 51.39], [1.46, 8.3, 50.46], [3.45, 6.12, 50.85], [1.46, 6.13, 49.93], [1.45, 6.13, 47.95], [3.44, 8.3, 47.76], [1.45, 6.12, 45.21], [3.44, 8.3, 45.02], [3.44, 8.3, 43.03], [1.46, 8.3, 42.13], [3.44, 6.13, 42.46], [1.45, 6.13, 41.56], [1.45, 6.13, 39.57], [3.44, 8.3, 39.38], [1.45, 6.12, 36.83], [3.44, 8.3, 36.64], [3.44, 8.3, 34.65], [1.45, 8.3, 33.78], [3.45, 6.12, 34.13], [1.47, 6.14, 33.18], [1.44, 6.14, 31.23], [3.63, 8.32, 30.73], [1.46, 1.76, 53.69], [3.44, 3.94, 53.36], [3.45, 3.95, 51.39], [1.46, 3.94, 50.46], [3.45, 1.77, 50.85], [1.46, 1.77, 49.93], [1.45, 1.77, 47.95], [3.44, 3.95, 47.76], [1.45, 1.77, 45.21], [3.44, 3.95, 45.02], [3.44, 3.95, 43.03], [1.46, 3.95, 42.13], [3.44, 1.77, 42.46], [1.45, 1.77, 41.56], [1.45, 1.77, 39.57], [3.44, 3.95, 39.38], [1.45, 1.77, 36.83], [3.44, 3.95, 36.64], [3.45, 3.96, 34.65], [1.46, 3.95, 33.77], [3.46, 1.77, 34.16], [1.47, 1.76, 33.23], [1.5, 1.78, 31.29], [3.55, 3.87, 30.89], [1.46, 14.83, 53.69], [3.44, 17.01, 53.36], [3.45, 17.02, 51.39], [1.46, 17.02, 50.46], [3.45, 14.84, 50.85], [1.46, 14.84, 49.93], [1.45, 14.84, 47.95], [3.44, 17.02, 47.76], [1.45, 14.84, 45.21], [3.44, 17.02, 45.02], [3.44, 17.02, 43.03], [1.46, 17.02, 42.13], [3.44, 14.84, 42.46], [1.45, 14.84, 41.56], [1.45, 14.84, 39.57], [3.44, 17.02, 39.38], [1.45, 14.84, 36.83], [3.44, 17.02, 36.64], [3.45, 17.01, 34.65], [1.46, 17.01, 33.77], [3.45, 14.84, 34.12], [1.46, 14.84, 33.17], [1.5, 14.89, 31.22], [3.46, 17.02, 30.85]], "relaxed_positions_A": [[1.98, 6.61, 6.79], [1.98, 4.42, 7.31], [3.97, 1.73, 7.41], [3.95, 7.45, 7.56], [3.97, 5.28, 8.09], [1.99, 4.04, 9.51], [1.99, 1.73, 9.95], [2.0, 7.67, 10.19], [3.98, 4.84, 10.45], [0.0, 2.67, 10.95], [1.99, 1.24, 12.37], [3.98, 7.7, 12.98], [1.99, 4.92, 13.1], [0.0, 2.14, 13.22], [1.99, 8.59, 13.82], [0.0, 7.23, 15.27], [3.98, 4.97, 15.88], [1.99, 2.19, 16.0], [1.99, 8.12, 16.12], [1.99, 5.87, 16.72], [0.0, 4.5, 18.17], [3.98, 2.24, 18.78], [0.0, 8.18, 18.9], [1.99, 5.4, 19.01], [1.99, 3.14, 19.62], [0.0, 1.78, 21.07], [1.99, 8.23, 21.68], [0.0, 5.45, 21.8], [1.99, 2.67, 21.91], [1.99, 0.41, 22.52], [1.97, 7.76, 23.97], [1.95, 5.5, 24.55], [0.04, 2.81, 24.8], [3.95, 8.63, 24.87], [3.95, 6.38, 25.42], [1.93, 5.06, 26.84], [1.67, 2.79, 27.42], [0.05, 17.39, 27.51], [3.99, 5.97, 27.62], [3.93, 3.75, 28.29], [3.97, 15.32, 6.79], [3.97, 13.13, 7.31], [1.98, 10.44, 7.41], [1.96, 16.16, 7.56], [1.98, 14.0, 8.09], [3.98, 12.75, 9.51], [0.0, 10.45, 9.95], [0.01, 16.38, 10.19], [1.99, 13.55, 10.45], [1.99, 11.38, 10.95], [0.0, 9.96, 12.37], [1.99, 16.41, 12.98], [0.0, 13.63, 13.1], [1.99, 10.85, 13.22], [0.0, 17.31, 13.82], [1.99, 15.94, 15.27], [1.99, 13.69, 15.88], [0.0, 10.91, 16.0], [0.0, 16.84, 16.12], [0.0, 14.58, 16.72], [1.99, 13.22, 18.17], [1.99, 10.96, 18.78], [1.99, 16.89, 18.9], [0.0, 14.11, 19.01], [0.0, 11.85, 19.62], [1.99, 10.49, 21.07], [3.98, 16.95, 21.68], [1.99, 14.17, 21.8], [0.0, 11.39, 21.91], [0.0, 9.13, 22.52], [0.02, 16.53, 23.97], [0.02, 14.36, 24.84], [2.0, 11.48, 24.84], [2.01, 17.34, 24.85], [2.01, 15.23, 25.38], [0.06, 13.82, 27.03], [0.39, 11.71, 27.32], [1.91, 8.61, 27.54], [1.73, 14.78, 28.57], [1.8, 12.53, 28.7], [1.47, 10.47, 53.5], [3.45, 12.65, 53.17], [3.45, 12.65, 51.19], [1.46, 12.65, 50.27], [3.45, 10.48, 50.66], [1.46, 10.48, 49.74], [1.46, 10.48, 47.75], [3.45, 12.65, 47.57], [1.46, 10.47, 45.02], [3.45, 12.65, 44.83], [3.45, 12.65, 42.84], [1.46, 12.65, 41.94], [3.45, 10.48, 42.27], [1.46, 10.48, 41.37], [1.46, 10.48, 39.38], [3.45, 12.65, 39.19], [1.46, 10.47, 36.64], [3.45, 12.65, 36.45], [3.45, 12.67, 34.44], [1.46, 12.7, 33.51], [3.45, 10.5, 33.99], [1.46, 10.43, 33.09], [1.42, 10.37, 31.15], [3.45, 12.25, 30.75], [1.47, 6.11, 53.5], [3.45, 8.29, 53.17], [3.45, 8.3, 51.19], [1.46, 8.29, 50.27], [3.45, 6.12, 50.66], [1.46, 6.12, 49.74], [1.46, 6.12, 47.75], [3.45, 8.3, 47.57], [1.46, 6.12, 45.02], [3.45, 8.3, 44.83], [3.45, 8.3, 42.84], [1.46, 8.3, 41.94], [3.45, 6.12, 42.27], [1.46, 6.12, 41.37], [1.46, 6.12, 39.38], [3.45, 8.3, 39.19], [1.46, 6.12, 36.64], [3.45, 8.3, 36.45], [3.45, 8.28, 34.49], [1.46, 8.28, 33.64], [3.46, 6.11, 33.94], [1.47, 6.14, 33.01], [1.43, 6.11, 31.05], [3.64, 8.29, 30.62], [1.47, 1.76, 53.5], [3.45, 3.94, 53.17], [3.45, 3.94, 51.19], [1.46, 3.94, 50.27], [3.45, 1.76, 50.66], [1.46, 1.76, 49.74], [1.46, 1.76, 47.75], [3.45, 3.94, 47.57], [1.46, 1.76, 45.02], [3.45, 3.94, 44.83], [3.45, 3.94, 42.84], [1.46, 3.94, 41.94], [3.45, 1.76, 42.27], [1.46, 1.76, 41.37], [1.46, 1.76, 39.38], [3.45, 3.94, 39.19], [1.46, 1.76, 36.64], [3.45, 3.94, 36.45], [3.45, 3.96, 34.48], [1.46, 3.94, 33.6], [3.46, 1.74, 33.96], [1.47, 1.8, 33.08], [1.49, 1.81, 31.12], [3.49, 3.99, 30.83], [1.47, 14.83, 53.5], [3.45, 17.01, 53.17], [3.45, 17.01, 51.19], [1.46, 17.01, 50.27], [3.45, 14.83, 50.66], [1.46, 14.83, 49.74], [1.46, 14.83, 47.75], [3.45, 17.01, 47.57], [1.46, 14.83, 45.02], [3.45, 17.01, 44.83], [3.45, 17.01, 42.84], [1.46, 17.01, 41.94], [3.45, 14.83, 42.27], [1.46, 14.83, 41.37], [1.46, 14.83, 39.38], [3.45, 17.01, 39.19], [1.46, 14.83, 36.64], [3.45, 17.01, 36.45], [3.45, 16.99, 34.45], [1.46, 16.97, 33.51], [3.45, 14.84, 33.75], [1.45, 14.83, 32.84], [1.39, 14.87, 30.76], [3.48, 17.4, 30.78]], "largest_force_eV_per_A": 0.028}, "notes_on_the_results": {"warnings": ["Spin–orbit coupling may close or invert Bi₂O₂Te's gap, so its edges may be out by a few tenths of an eV.", "The comparison with measurements had no search of the whole zone, and took every spin–orbit shift from r²SCAN, so it doesn't test how the edges of Bi₂O₂Te are found here."]}, "run_times": ["structure search with the learned potential PET-MAD and D3 (176 atoms): 257 s on 16 vCPUs (Intel Xeon).", "r²SCAN+rVV10 potentials and edges of a bulk crystal in our DFT code, 2 runs (5 to 8 atoms): 4 to 5 s each on 16 vCPUs (AMD EPYC, Intel Xeon).", "HSE06 band edges of a bulk crystal in our DFT code, 2 runs (5 to 8 atoms): 6 to 23 s each on 16 vCPUs (AMD EPYC).", "r²SCAN+rVV10 relaxation of a slab in our DFT code, 3 runs (80 to 176 atoms): 129 to 1,641 s each on 16 vCPUs (Intel Xeon).", "r²SCAN+rVV10 single point of a slab in our DFT code, 3 runs (80 to 176 atoms): 97 to 552 s each on 16 vCPUs (Intel Xeon).", "HSE06 band edges of Bi₂O₂Te, at listed points and over the zone, in our DFT code (5 atoms): 12 s on 16 vCPUs (AMD EPYC).", "HSE06 band edges of Bi₂O₂Te over the zone, without and with spin–orbit coupling, each started from r²SCAN, in our DFT code (5 atoms): 234 s on 16 vCPUs (Intel Xeon).", "HSE06 band edges of BaZrN₂, at listed points and over the zone, in our DFT code (8 atoms): 10 s on 16 vCPUs (AMD EPYC)."]}